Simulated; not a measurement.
{"series": "Adsorption of compounds of Mo on bare Cu₂O(111)", "what_changes": "the ligands", "about": "These values are gathered from the members' own records, and the series may have further members that aren't given here. A pair of members is compared in the methods that have both. The methods disagree on it if two put it in opposite orders, each by more than any stated margin, and it's otherwise too close to tell if one is within that margin. Signs are counted likewise. A percentage is null where the mean size is within the margin. Agreement between methods doesn't show that they're right.", "quantities": [{"quantity": "adsorption energy, in eV", "methods_and_checks": ["Plane-wave PAW DFT, with one adsorbate in a periodic slab's cell. A learned potential proposed the poses, r²SCAN+rVV10 relaxed the best, and the other functionals took its lowest structure, which they relaxed again on metals and left as it was elsewhere, so another form may be lower in them. Each value is for the lowest structure found in which the adsorbate stays whole, counted from the clean slab and the free adsorbate, and is negative for binding. A member that reacted in every start, or in effect in its lowest structure, is missing. Reactions weren't searched for and no barrier was calculated, so a member with no remark on a lower product may be only metastable too. Members can also differ in their cell, as each one's coverage shows, and unlike surfaces in their slab's thickness and in how fully they're ended."], "members": [{"member": "MoOCl4", "note": "0.8 per nm²; Cl bonded to the surface's Cu at 2.16 Å, with 1 Mo–Cl bond much stretched; counted from a metastable form of the clean slab; the search also met a lower product of a reaction, at -4.54 eV in r²SCAN+rVV10; its class is unchecked against measurements; its own record has a doubt", "r²SCAN+rVV10": -3.73, "rev-vdW-DF2": -3.04, "RPBE-D3": -3.26, "HSE06-D3": -3.7}, {"member": "MoCl5", "note": "0.8 per nm²; Cl bonded to the surface's Cu at 2.13 Å, with 1 Mo–Cl bond much stretched; counted from a metastable form of the clean slab; the search also met a lower product of a reaction, at -5.21 eV in r²SCAN+rVV10; its class is unchecked against measurements; its own record has a doubt", "r²SCAN+rVV10": -4.77, "rev-vdW-DF2": -3.92, "RPBE-D3": -4.28, "HSE06-D3": -4.94}, {"member": "MoF6", "note": "0.8 per nm²; Mo bonded to the surface's O at 1.96 Å, with 3 Mo–F bonds much stretched; counted from a metastable form of the clean slab; its class is unchecked against measurements; its own record has a doubt", "r²SCAN+rVV10": -2.28, "rev-vdW-DF2": -1.49, "RPBE-D3": -1.6, "HSE06-D3": -2.11}, {"member": "Mo(CO)6", "note": "0.8 per nm²; C bonded to the surface's O at 1.32 Å, with 1 Mo–C bond much stretched, with 1 Cu–O bond of the slab opened; counted from another form of the clean slab, 0.12 eV below its first in r²SCAN+rVV10; its class is unchecked against measurements; its own record has a doubt", "r²SCAN+rVV10": -1.41, "rev-vdW-DF2": -0.84, "RPBE-D3": -0.85, "HSE06-D3": -1.22, "ωB97M-V": -0.72}, {"member": "Mo(C6H6)2", "note": "0.8 per nm²; C bonded to the surface's Cu at 2.12 Å; counted from another form of the clean slab, 0.11 eV below its first in r²SCAN+rVV10; the search also met a lower product of a reaction, at -2.91 eV in r²SCAN+rVV10; its class is unchecked against measurements", "r²SCAN+rVV10": -1.37, "rev-vdW-DF2": -1.06, "RPBE-D3": -1.35, "HSE06-D3": -1.46, "ωB97M-V": -1.31}, {"member": "Mo(NMe2)4", "note": "0.8 per nm²; N bonded to the surface's Cu at 1.91 Å, with 1 Mo–N bond much stretched; counted from another form of the clean slab, 0.11 eV below its first in r²SCAN+rVV10; its class is unchecked against measurements; its own record has a doubt", "r²SCAN+rVV10": -3.38, "rev-vdW-DF2": -2.56, "RPBE-D3": -3.53, "HSE06-D3": -3.41, "ωB97M-V": -3.41}, {"member": "Mo(NtBu)2(NMe2)2", "note": "0.8 per nm²; N bonded to the surface's Cu at 1.92 Å; counted from another form of the clean slab, 0.12 eV below its first in r²SCAN+rVV10; its class is unchecked against measurements", "r²SCAN+rVV10": -3.56, "rev-vdW-DF2": -2.91, "RPBE-D3": -4.07, "HSE06-D3": -3.85, "ωB97M-V": -3.85}], "agreement": {"margin": 0.05, "all methods": {"on_each_member's_sign": {"agree": 7, "disagree": 0}, "on_each_pair's_order": {"agree": 18, "disagree": 2, "too_close_to_tell": 1}}, "rev-vdW-DF2 against r²SCAN+rVV10": {"on_each_member's_sign": {"agree": 7, "disagree": 0}, "on_each_pair's_order": {"agree": 20, "disagree": 0, "too_close_to_tell": 1}, "mean_difference": 0.669, "mean_absolute_difference_as_percent_of_the_mean_size": 22.8, "mean_absolute_difference_in_changes_between_members_as_percent_of_their_mean_size": 14.0}, "RPBE-D3 against r²SCAN+rVV10": {"on_each_member's_sign": {"agree": 7, "disagree": 0}, "on_each_pair's_order": {"agree": 18, "disagree": 2, "too_close_to_tell": 1}, "mean_difference": 0.223, "mean_absolute_difference_as_percent_of_the_mean_size": 14.0, "mean_absolute_difference_in_changes_between_members_as_percent_of_their_mean_size": 33.9}, "HSE06-D3 against r²SCAN+rVV10": {"on_each_member's_sign": {"agree": 7, "disagree": 0}, "on_each_pair's_order": {"agree": 19, "disagree": 1, "too_close_to_tell": 1}, "mean_difference": -0.0271, "mean_absolute_difference_as_percent_of_the_mean_size": 4.7, "mean_absolute_difference_in_changes_between_members_as_percent_of_their_mean_size": 13.9}, "ωB97M-V against r²SCAN+rVV10": {"on_each_member's_sign": {"agree": 4, "disagree": 0}, "on_each_pair's_order": {"agree": 5, "disagree": 0, "too_close_to_tell": 1}, "mean_difference": 0.107, "mean_absolute_difference_as_percent_of_the_mean_size": 11.0, "mean_absolute_difference_in_changes_between_members_as_percent_of_their_mean_size": 35.5}}}]}